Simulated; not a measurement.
{"material": "P2/c GdTaO₄(11-1) on P2₁2₁2₁ Rb₂S₅(001)", "family": "junctions of semiconductors and insulators", "design": {"substrate": "Rb2S5", "film": "GdTaO4", "fit": 1}, "method": "One abrupt interface between two stoichiometric slabs in vacuum, at 0 K, with the film strained to the substrate. Indices are on the axes of each space group's standard setting. Each crystal was relaxed beforehand in r²SCAN+rVV10 in VASP. The learned potential PET-MAD ranked its faces and endings, and with D3 chose the arrangement, and but for magnetic metals and some other magnets set the film's thinning and inner displacements and each slab's far face, which DFT holds as they are. r²SCAN+rVV10 in our DFT code (PAW, 480 eV, dipole correction) relaxed up to 6 Å on each side of the interface, and the same atoms of each slab alone, for up to three pairs of endings. The values are those of the pair with the highest work of separation less the cost of its two cuts, which is the potential's less what the bare slabs gain in DFT. Band edges are those of the unstrained bulk crystals in HSE06, plus any spin–orbit shift from r²SCAN in VASP, lined up by the atoms' potentials in each slab's middle, and followed to the interface along any field there.", "check_against_measurements": {"summary": "The valence offsets were compared with published measurements on 103 pairs, whatever face was measured, and the conduction offsets on 40, many of them derived from measured gaps. They were 0.91 and 0.93 eV off (root mean square). Half of the valence offsets were within 0.38 eV, but 19 missed by over 1 eV, and the worst by 3.9 eV. Sorted afterwards, those with a face that is said to be made neutral by a partly filled plane, or with a warning of a field, did no better than predicting no change, and those with a gap of over 6 eV were about 1.2 eV off. The work and the dipole are unchecked. About a fifth of the library was added after this comparison: most of its magnets, ordered alloys and semimetals, every crystal of over 24 atoms, and those with Pr, Nd or a noble gas.", "properties": {"valence offset": {"bar": "missed, with a mean error in a change of 0.92 eV, against a bar of 0.35 and 1.76 for predicting no change", "least_change_taken_as_resolved": "0.95 eV"}, "conduction offset": {"bar": "missed, with a mean error in a change of 0.70 eV, against a bar of 0.35 and 1.42 for predicting no change", "least_change_taken_as_resolved": "0.95 eV"}}}, "known_limit": "Where our DFT code holds a lanthanide's 4f shell in the core, it uses pslibrary's PAW files with an added f projector. That projector was set by agreement with VASP, so a repeat in VASP isn't wholly independent.", "warnings": ["The 4f electrons of Gd are held in the core, as for a trivalent atom, by pslibrary's PAW files with an added f projector that was set by agreement with VASP.", "Only those faces of Rb₂S₅ that have small cells were tried, so it may have one of lower energy.", "Nothing tests how far the two crystals would react in time, or whether this interface could be grown. Other faces, endings or oxygen contents can give very different values."], "substrate": {"formula": "Rb2S5", "space_group": "P2_12_12_1", "lattice_lengths_A": [6.56, 6.819, 17.492], "face": "(001)", "cells_in_the_ending": 1, "outer_planes_before_relaxing": "S, RbS₂ at 0.7 Å, S at 1.2 Å, RbS at 3.1 Å", "on_the_relaxed_bare_face": "each element's outermost atom lies at a depth of 0.0 Å for S and 0.5 Å for Rb", "hse06_gap_eV": 2.76, "r2scan_rvv10_gap_without_spin_orbit_coupling_eV": 1.99, "spin_orbit_coupling_included": true, "bare_ionisation_energy_eV": 5.16, "bare_electron_affinity_eV": 2.4}, "film": {"formula": "GdTaO4", "space_group": "P2/c", "lattice_lengths_A": [5.141, 5.462, 5.326], "face": "(11-1)", "cells_in_the_ending": 1, "outer_planes_before_relaxing": "O₃, Gd₂TaO at 1.0 Å, TaO at 1.3 Å, O₃ at 2.0 Å", "on_the_relaxed_bare_face": "each element's outermost atom lies at a depth of 0.0 Å for O, 1.1 Å for Ta and 1.1 Å for Gd", "note": "The lattice lengths are the unstrained crystal's, and the bare levels the strained film's.", "hse06_gap_eV": 5.6, "r2scan_rvv10_gap_without_spin_orbit_coupling_eV": 4.54, "spin_orbit_coupling_included": true, "bare_ionisation_energy_eV": 8.12, "bare_electron_affinity_eV": 2.52}, "fit": "2 cells of GdTaO₄(11-1) on 2 of Rb₂S₅(001), with [101] along [010], in 89.5 Å² and 228 atoms; the film is strained by −1.1% and −3.2% in the plane and +2.0% along its normal", "values": {"valence_offset_eV": -2.19, "conduction_offset_eV": 0.66, "work_of_separation_J_per_m2": 0.47, "shortest_distance_across_A": 2.86, "interface_dipole_eV": 0.78, "alignment": "straddling (type I), with the lower conduction edge in Rb₂S₅ and the higher valence edge in Rb₂S₅"}, "standard_errors": {}, "definitions": {"valence_offset_eV": "The film's valence edge less the substrate's.", "conduction_offset_eV": "The film's conduction edge less the substrate's.", "work_of_separation_J_per_m2": "The energy to part the interface into two relaxed slabs, with the film still strained.", "shortest_distance_across_A": "The shortest distance between an atom of the substrate and one of the film.", "interface_dipole_eV": "How far joining raises the film's levels against the substrate's, from where a common vacuum level puts them."}, "search": ["the learned potential PET-MAD, with D3's dispersion, relaxed 32 placings, and has a work of separation of 0.48 J/m² for this one", "Rb₂S₅ ends, before relaxing and in one cell of its face, in S, RbS₂ at 0.7 Å, S at 1.2 Å, RbS at 3.1 Å", "GdTaO₄ ends, before relaxing and in one cell of its face, in O₃, Gd₂TaO at 1.0 Å, TaO at 1.3 Å, O₃ at 2.0 Å", "the potential has no spin, and was given Y in place of Gd"], "other_endings": [], "bonding": "shortest distance across 2.86 Å (Ta–S, the film's atom first); contacts within 1.17 times their covalent radii and 0.7 Å of both atoms' shortest: Ta–S 1.1 per nm² at 2.86 Å, O–Rb 4.5 per nm² at 2.86–3.05 Å, Gd–S 2.2 per nm² at 3.00–3.05 Å, Ta–Rb 1.1 per nm² at 3.52 Å", "structure": {"cell_A": [[0.0, 6.819, 0.0], [-13.12, 0.0, 0.0], [0.0, 0.0, 57.6]], "symbols": "S Rb S S S S Rb Rb S S S S Rb S S Rb S S S S Rb Rb S S S S Rb S S Rb S S S S Rb Rb S S S S Rb S S Rb S S S S Rb Rb S S S S Rb S S Rb S S S S Rb Rb S S S S Rb S S Rb S S S S Rb Rb S S S S Rb S O O O O Ta Gd Gd Ta O O O O O O O O Ta Gd Gd Ta O O O O O O O O Ta Gd Gd Ta O O O O O O O O Ta Gd Gd Ta O O O O O O O O Ta Gd Gd Ta O O O O O O O O Ta Gd Gd Ta O O O O O O O O Ta Gd Gd Ta O O O O O O O O Ta Gd Gd Ta O O O O O O O O Ta Gd Gd Ta O O O O O O O O Ta Gd Gd Ta O O O O O O O O Ta Gd Gd Ta O O O O O O O O Ta Gd Gd Ta O O O O", "substrate_atoms": 84, "positions_from_the_learned_potential_A": [[-0.42, 2.66, 6.58], [-3.72, 5.05, 7.14], [-3.61, 1.65, 7.16], [-1.64, 1.19, 7.38], [-0.42, 4.34, 7.86], [-5.9, 4.0, 9.56], [-5.78, 0.57, 9.72], [-2.5, 2.84, 10.24], [-2.66, 6.25, 10.45], [-3.73, 5.95, 12.17], [-4.87, 2.27, 12.62], [-0.28, 1.7, 12.71], [-0.5, 5.13, 12.84], [-3.64, 0.79, 13.41], [-2.92, 4.2, 15.32], [-6.06, 1.72, 15.89], [-6.28, 5.11, 16.02], [-1.69, 5.68, 16.11], [-2.83, 2.54, 16.57], [-3.88, 2.86, 18.29], [-4.06, 6.27, 18.49], [-0.78, 3.96, 18.99], [-0.6, 0.55, 19.19], [-6.11, 0.87, 20.91], [-4.97, 4.55, 21.37], [-3.0, 5.11, 21.46], [-2.78, 1.69, 21.59], [-6.2, 6.03, 22.16], [-0.36, 2.62, 24.07], [-3.78, 5.1, 24.64], [-3.56, 1.7, 24.77], [-1.59, 1.14, 24.86], [-0.45, 4.28, 25.31], [-5.95, 3.94, 27.04], [-5.77, 0.5, 27.18], [-2.46, 2.88, 27.85], [-2.65, 6.23, 27.88], [-3.75, 5.87, 29.58], [-4.93, 2.16, 30.0], [-0.12, 2.4, 30.66], [-0.53, 5.72, 30.48], [-3.57, 0.76, 30.75], [-6.98, 2.66, 6.58], [-10.28, 5.05, 7.14], [-10.17, 1.65, 7.16], [-8.2, 1.19, 7.38], [-6.98, 4.34, 7.86], [-12.46, 4.0, 9.56], [-12.34, 0.57, 9.72], [-9.06, 2.84, 10.24], [-9.22, 6.25, 10.45], [-10.29, 5.95, 12.17], [-11.43, 2.27, 12.62], [-6.84, 1.7, 12.71], [-7.06, 5.13, 12.84], [-10.2, 0.79, 13.41], [-9.48, 4.2, 15.32], [-12.62, 1.72, 15.89], [-12.84, 5.11, 16.02], [-8.25, 5.68, 16.11], [-9.39, 2.54, 16.57], [-10.44, 2.86, 18.29], [-10.62, 6.27, 18.49], [-7.34, 3.96, 18.99], [-7.16, 0.55, 19.19], [-12.67, 0.87, 20.91], [-11.53, 4.55, 21.37], [-9.56, 5.11, 21.46], [-9.34, 1.69, 21.59], [-12.76, 6.03, 22.16], [-6.92, 2.62, 24.07], [-10.34, 5.1, 24.64], [-10.12, 1.7, 24.77], [-8.15, 1.14, 24.86], [-7.01, 4.28, 25.31], [-12.49, 4.0, 27.03], [-12.34, 0.63, 27.26], [-9.04, 2.79, 27.73], [-9.28, 6.19, 27.99], [-10.4, 6.1, 29.7], [-11.25, 2.65, 30.27], [-6.82, 1.46, 30.16], [-7.2, 4.84, 30.36], [-10.09, 1.02, 30.85], [-3.05, 4.42, 51.02], [-3.5, 1.33, 50.67], [-5.87, 6.69, 50.76], [-12.85, 6.07, 50.32], [-2.44, 3.03, 49.92], [-5.44, 4.71, 49.88], [-2.0, 6.34, 49.84], [-5.17, 1.22, 49.77], [-1.11, 1.59, 49.88], [-1.48, 4.3, 48.92], [-4.01, 3.01, 48.85], [-4.06, 6.29, 48.81], [-5.57, 1.15, 47.78], [-5.79, 4.65, 47.61], [-1.56, 6.66, 47.59], [-2.01, 2.52, 46.91], [-4.54, 6.28, 46.89], [-1.09, 4.58, 46.71], [-4.28, 2.84, 46.6], [-0.83, 1.16, 46.48], [-3.37, 4.9, 46.44], [-3.78, 0.78, 45.81], [-12.74, 2.8, 45.77], [-12.91, 6.26, 45.59], [-1.27, 1.07, 44.53], [-1.44, 4.52, 44.36], [-3.84, 3.13, 44.31], [-4.22, 5.84, 43.67], [-0.23, 6.2, 43.64], [-3.35, 1.06, 43.48], [-13.05, 2.77, 43.41], [-3.06, 4.44, 43.24], [-5.62, 1.4, 43.22], [-6.0, 4.1, 42.57], [-1.84, 6.12, 42.53], [-2.01, 2.76, 42.35], [-3.49, 4.39, 41.29], [-3.66, 1.02, 41.12], [-6.06, 6.45, 41.07], [-13.0, 5.75, 40.43], [-2.45, 2.71, 40.4], [-5.57, 4.38, 40.24], [-2.15, 6.09, 40.17], [-5.28, 0.94, 40.0], [-1.28, 1.31, 39.98], [-1.66, 4.01, 39.33], [-4.06, 2.62, 39.29], [-4.23, 6.08, 39.11], [-5.71, 0.89, 38.05], [-5.87, 4.34, 37.9], [-1.72, 6.37, 37.85], [-2.13, 2.25, 37.21], [-4.66, 5.99, 37.18], [-1.22, 4.3, 37.08], [-4.41, 2.56, 36.96], [-0.96, 0.88, 36.76], [-3.49, 4.63, 36.73], [-3.94, 0.49, 36.07], [-12.84, 2.47, 36.03], [-13.04, 5.98, 35.91], [-1.43, 0.82, 34.82], [-1.48, 4.13, 34.81], [-4.03, 2.85, 34.76], [-4.39, 5.56, 33.78], [-0.32, 5.86, 33.97], [-3.52, 0.82, 33.8], [-0.04, 2.38, 33.64], [-3.08, 4.13, 33.77], [-5.78, 1.1, 33.41], [-12.71, 0.33, 32.91], [-1.96, 5.76, 32.95], [-2.52, 2.78, 32.61], [-9.61, 1.01, 51.02], [-10.06, 4.74, 50.67], [-12.43, 3.28, 50.76], [-6.29, 2.66, 50.32], [-9.0, 6.44, 49.92], [-12.0, 1.3, 49.88], [-8.56, 2.94, 49.84], [-11.73, 4.63, 49.77], [-7.67, 5.0, 49.88], [-8.04, 0.89, 48.92], [-10.57, 6.42, 48.85], [-10.62, 2.88, 48.81], [-12.13, 4.56, 47.78], [-12.35, 1.24, 47.61], [-8.12, 3.25, 47.59], [-8.57, 5.93, 46.91], [-11.1, 2.87, 46.89], [-7.65, 1.17, 46.71], [-10.84, 6.25, 46.6], [-7.39, 4.57, 46.48], [-9.93, 1.49, 46.44], [-10.34, 4.19, 45.81], [-6.18, 6.21, 45.77], [-6.35, 2.85, 45.59], [-7.83, 4.48, 44.53], [-8.0, 1.11, 44.36], [-10.4, 6.54, 44.31], [-10.78, 2.43, 43.67], [-6.79, 2.8, 43.64], [-9.91, 4.47, 43.48], [-6.49, 6.18, 43.41], [-9.62, 1.03, 43.24], [-12.18, 4.81, 43.22], [-12.56, 0.69, 42.57], [-8.4, 2.71, 42.53], [-8.57, 6.17, 42.35], [-10.05, 0.98, 41.29], [-10.22, 4.43, 41.12], [-12.62, 3.04, 41.07], [-6.44, 2.34, 40.43], [-9.01, 6.11, 40.4], [-12.13, 0.97, 40.24], [-8.71, 2.68, 40.17], [-11.84, 4.35, 40.0], [-7.84, 4.72, 39.98], [-8.23, 0.6, 39.33], [-10.62, 6.03, 39.29], [-10.79, 2.67, 39.11], [-12.27, 4.3, 38.05], [-12.45, 0.94, 37.9], [-8.28, 2.95, 37.88], [-8.69, 5.65, 37.23], [-11.24, 2.57, 37.17], [-7.79, 0.89, 37.06], [-10.95, 5.98, 36.95], [-7.52, 4.26, 36.81], [-10.05, 1.21, 36.76], [-10.51, 3.9, 36.07], [-6.29, 5.92, 36.08], [-6.49, 2.59, 35.9], [-7.99, 4.24, 34.89], [-8.1, 0.78, 34.78], [-10.55, 6.26, 34.68], [-10.95, 2.1, 33.81], [-6.91, 2.55, 33.91], [-10.04, 4.17, 33.84], [-6.64, 5.89, 33.86], [-9.62, 0.68, 33.63], [-12.32, 4.46, 33.36], [-6.24, 3.91, 32.9], [-8.58, 2.45, 32.98], [-8.79, 5.99, 32.71]], "relaxed_positions_A": [[-0.42, 2.66, 6.58], [-3.72, 5.05, 7.14], [-3.61, 1.65, 7.16], [-1.64, 1.19, 7.38], [-0.42, 4.34, 7.86], [-5.9, 4.0, 9.56], [-5.78, 0.57, 9.72], [-2.5, 2.84, 10.24], [-2.66, 6.25, 10.45], [-3.73, 5.95, 12.17], [-4.87, 2.27, 12.62], [-0.28, 1.7, 12.71], [-0.5, 5.13, 12.84], [-3.64, 0.79, 13.41], [-2.92, 4.2, 15.32], [-6.06, 1.72, 15.89], [-6.28, 5.11, 16.02], [-1.69, 5.68, 16.11], [-2.83, 2.54, 16.57], [-3.88, 2.86, 18.29], [-4.06, 6.27, 18.49], [-0.78, 3.96, 18.99], [-0.6, 0.55, 19.19], [-6.11, 0.87, 20.91], [-4.97, 4.55, 21.37], [-3.0, 5.11, 21.46], [-2.78, 1.69, 21.59], [-6.2, 6.03, 22.16], [-0.36, 2.62, 24.07], [-3.78, 5.1, 24.64], [-3.56, 1.7, 24.77], [-1.59, 1.14, 24.86], [-0.45, 4.28, 25.31], [-5.97, 3.93, 27.05], [-5.77, 0.5, 27.17], [-2.47, 2.87, 27.83], [-2.66, 6.24, 27.84], [-3.74, 5.85, 29.56], [-4.94, 2.14, 30.0], [-0.12, 2.42, 30.61], [-0.55, 5.75, 30.46], [-3.6, 0.74, 30.73], [-6.98, 2.66, 6.58], [-10.28, 5.05, 7.14], [-10.17, 1.65, 7.16], [-8.2, 1.19, 7.38], [-6.98, 4.34, 7.86], [-12.46, 4.0, 9.56], [-12.34, 0.57, 9.72], [-9.06, 2.84, 10.24], [-9.22, 6.25, 10.45], [-10.29, 5.95, 12.17], [-11.43, 2.27, 12.62], [-6.84, 1.7, 12.71], [-7.06, 5.13, 12.84], [-10.2, 0.79, 13.41], [-9.48, 4.2, 15.32], [-12.62, 1.72, 15.89], [-12.84, 5.11, 16.02], [-8.25, 5.68, 16.11], [-9.39, 2.54, 16.57], [-10.44, 2.86, 18.29], [-10.62, 6.27, 18.49], [-7.34, 3.96, 18.99], [-7.16, 0.55, 19.19], [-12.67, 0.87, 20.91], [-11.53, 4.55, 21.37], [-9.56, 5.11, 21.46], [-9.34, 1.69, 21.59], [-12.76, 6.03, 22.16], [-6.92, 2.62, 24.07], [-10.34, 5.1, 24.64], [-10.12, 1.7, 24.77], [-8.15, 1.14, 24.86], [-7.01, 4.28, 25.31], [-12.51, 3.98, 27.04], [-12.34, 0.62, 27.24], [-9.03, 2.78, 27.69], [-9.32, 6.2, 27.97], [-10.42, 6.14, 29.7], [-11.26, 2.66, 30.19], [-6.84, 1.44, 30.13], [-7.27, 4.81, 30.35], [-10.07, 1.06, 30.81], [-3.02, 4.41, 51.07], [-3.47, 1.33, 50.73], [-5.84, 6.68, 50.81], [-12.82, 6.06, 50.38], [-2.41, 3.03, 49.97], [-5.41, 4.7, 49.94], [-1.97, 6.34, 49.89], [-5.14, 1.22, 49.82], [-1.08, 1.59, 49.93], [-1.45, 4.29, 48.97], [-3.98, 3.01, 48.9], [-4.03, 6.28, 48.87], [-5.54, 1.15, 47.84], [-5.76, 4.65, 47.66], [-1.53, 6.66, 47.64], [-1.98, 2.52, 46.96], [-4.51, 6.28, 46.94], [-1.06, 4.57, 46.77], [-4.25, 2.84, 46.65], [-0.8, 1.15, 46.54], [-3.34, 4.9, 46.49], [-3.75, 0.78, 45.87], [-12.71, 2.8, 45.82], [-12.88, 6.25, 45.65], [-1.24, 1.06, 44.59], [-1.41, 4.52, 44.41], [-3.81, 3.13, 44.37], [-4.19, 5.83, 43.73], [-0.2, 6.2, 43.7], [-3.32, 1.05, 43.53], [-13.02, 2.76, 43.46], [-3.03, 4.44, 43.3], [-5.59, 1.4, 43.27], [-5.97, 4.1, 42.63], [-1.81, 6.12, 42.58], [-1.98, 2.75, 42.41], [-3.46, 4.38, 41.35], [-3.63, 1.02, 41.17], [-6.03, 6.45, 41.13], [-12.97, 5.74, 40.49], [-2.42, 2.7, 40.46], [-5.54, 4.37, 40.29], [-2.12, 6.08, 40.22], [-5.25, 0.94, 40.06], [-1.25, 1.31, 40.03], [-1.64, 4.01, 39.39], [-4.03, 2.62, 39.34], [-4.2, 6.07, 39.17], [-5.68, 0.88, 38.11], [-5.85, 4.34, 37.93], [-1.7, 6.39, 37.88], [-2.11, 2.23, 37.23], [-4.65, 6.0, 37.22], [-1.2, 4.3, 37.09], [-4.39, 2.56, 36.99], [-0.93, 0.87, 36.77], [-3.47, 4.64, 36.75], [-3.93, 0.47, 36.08], [-12.83, 2.48, 36.06], [-13.03, 5.98, 35.92], [-1.41, 0.82, 34.83], [-1.49, 4.14, 34.8], [-4.01, 2.86, 34.76], [-4.39, 5.54, 33.76], [-0.33, 5.88, 33.97], [-3.51, 0.81, 33.77], [-0.08, 2.4, 33.61], [-3.08, 4.12, 33.75], [-5.78, 1.12, 33.43], [-12.71, 0.32, 32.89], [-1.96, 5.77, 32.95], [-2.48, 2.76, 32.61], [-9.58, 1.0, 51.07], [-10.03, 4.74, 50.73], [-12.4, 3.27, 50.81], [-6.26, 2.66, 50.38], [-8.97, 6.44, 49.97], [-11.97, 1.29, 49.94], [-8.53, 2.93, 49.89], [-11.7, 4.63, 49.82], [-7.64, 5.0, 49.93], [-8.01, 0.88, 48.97], [-10.54, 6.42, 48.9], [-10.59, 2.87, 48.87], [-12.1, 4.55, 47.84], [-12.32, 1.24, 47.66], [-8.09, 3.25, 47.64], [-8.54, 5.93, 46.96], [-11.07, 2.87, 46.94], [-7.62, 1.17, 46.77], [-10.81, 6.25, 46.65], [-7.36, 4.56, 46.54], [-9.9, 1.49, 46.49], [-10.31, 4.19, 45.87], [-6.15, 6.21, 45.82], [-6.32, 2.84, 45.65], [-7.8, 4.47, 44.59], [-7.97, 1.11, 44.41], [-10.37, 6.54, 44.37], [-10.75, 2.42, 43.73], [-6.76, 2.79, 43.7], [-9.88, 4.46, 43.53], [-6.46, 6.17, 43.46], [-9.59, 1.03, 43.3], [-12.15, 4.81, 43.27], [-12.53, 0.69, 42.63], [-8.37, 2.71, 42.58], [-8.54, 6.16, 42.41], [-10.02, 0.97, 41.35], [-10.19, 4.43, 41.17], [-12.59, 3.04, 41.13], [-6.41, 2.33, 40.49], [-8.98, 6.11, 40.46], [-12.1, 0.96, 40.29], [-8.68, 2.67, 40.22], [-11.81, 4.35, 40.06], [-7.81, 4.72, 40.03], [-8.2, 0.6, 39.39], [-10.59, 6.03, 39.34], [-10.76, 2.66, 39.17], [-12.24, 4.29, 38.11], [-12.43, 0.94, 37.93], [-8.25, 2.96, 37.91], [-8.67, 5.63, 37.25], [-11.24, 2.58, 37.21], [-7.77, 0.89, 37.08], [-10.94, 5.98, 36.98], [-7.49, 4.26, 36.82], [-10.03, 1.23, 36.8], [-10.5, 3.89, 36.09], [-6.28, 5.92, 36.1], [-6.48, 2.59, 35.91], [-7.98, 4.23, 34.9], [-8.11, 0.8, 34.77], [-10.54, 6.29, 34.7], [-10.97, 2.09, 33.77], [-6.92, 2.55, 33.92], [-10.05, 4.17, 33.83], [-6.66, 5.89, 33.84], [-9.63, 0.69, 33.61], [-12.33, 4.48, 33.35], [-6.25, 3.89, 32.88], [-8.58, 2.44, 32.97], [-8.82, 6.0, 32.69]], "largest_force_eV_per_A": 0.077}, "run_times": ["structure search with the learned potential PET-MAD and D3 (228 atoms): 601 s on 16 vCPUs (AMD EPYC).", "r²SCAN+rVV10 potentials and edges of a bulk crystal in our DFT code (28 atoms): 16 s on 16 vCPUs (AMD EPYC).", "HSE06 band edges of a bulk crystal in our DFT code (28 atoms): 35 s on 60 vCPUs (Intel Xeon).", "r²SCAN+rVV10 potentials and edges of a bulk crystal in our DFT code (12 atoms): 5 s on 16 vCPUs (AMD EPYC).", "HSE06 band edges of a bulk crystal in our DFT code (12 atoms): 31 s on 16 vCPUs (AMD EPYC).", "r²SCAN+rVV10 relaxation of a slab in our DFT code, 2 runs (144 to 228 atoms): 1,587 to 8,193 s each on 16 vCPUs (Intel Xeon).", "r²SCAN+rVV10 single point of a slab in our DFT code, 2 runs (144 to 228 atoms): 299 to 2,975 s each on 16 vCPUs (Intel Xeon).", "r²SCAN+rVV10 relaxation of a slab in our DFT code (84 atoms): 174 s on 16 vCPUs (Intel Xeon).", "r²SCAN+rVV10 single point of a slab in our DFT code (84 atoms): 146 s on 16 vCPUs (Intel Xeon)."]}